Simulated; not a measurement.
{"series": "Wet etching by HF₂⁻, with 3 further water molecules: Si–OH, with OH or CH₃ on the centre", "what_changes": "the number of CH₃ groups on the centre", "about": "These values are gathered from the members' own records, and the series may have further members that aren't given here. A pair of members is compared in the methods that have both. The methods disagree on it if two put it in opposite orders, each by more than any stated margin, and it's otherwise too close to tell if one is within that margin. Signs are counted likewise. A percentage is null where the mean size is within the margin. Agreement between methods doesn't show that they're right.", "quantities": [{"quantity": "the free-energy barrier at 25 °C, in kJ/mol, as the largest rise from the separate reactants, their complex or an intermediate", "methods_and_checks": ["Each cluster is a free molecule, whose name gives the bond that breaks after a dash, or as atoms 1 and 2 of its SMILES, and one step's rate isn't a film's etch rate. The functionals' values are def2-TZVPD single points by PySCF 2.15.1, in SMD water unless another continuum is named, on B3LYP-D4's structures, which a learned potential proposed, and with B3LYP-D4's vibrations. Any CCSD(T) is Psi4 1.11's DLPNO, with MP2's correction to the basis limit and ωB97M-V's solvation. The separate reactants are the cluster alone, and the etchant with its waters, each at 1 mol/L but for water, which is pure. Every method's barrier is along the path whose top is the lowest found by ωB97M-V, though it may start from a minimum beside that path, and every method's highest free energy is on that same path, which needn't be the lowest by the other methods. These calculations missed their check against measurements. ωB97M-V's barriers are 13 kJ/mol (17%) off on average for molecules in water, and order 49 of 53 clearly different pairs rightly, but its differences are about as far off as the measured ones are large. Against films' etch rates it's 27 kJ/mol (30%) off for Si, Ge and their compounds, and 44 (54%) too low for metals' oxides. It orders only 24 of 35 clear pairs of films rightly, and wrongly makes nitride faster than silica in dilute HF, and Ge slower than Si in H₂O₂."], "members": [{"member": "Si(OH)₃–OH", "note": "Associative.", "ωB97M-V": 58.9, "PBE0-D3(BJ)": 58.7, "r²SCAN-D4": 46.6, "LC-ωPBE-D3(BJ)": 65.2, "CCSD(T)": 69.6, "ωB97M-V in C-PCM": 56.3}, {"member": "Si(CH₃)(OH)₂–OH", "note": "Associative.", "ωB97M-V": 73.3, "PBE0-D3(BJ)": 74.6, "r²SCAN-D4": 62.7, "LC-ωPBE-D3(BJ)": 80.7, "ωB97M-V in C-PCM": 71.2}, {"member": "Si(CH₃)₂(OH)–OH", "note": "Associative.", "ωB97M-V": 72.2, "PBE0-D3(BJ)": 76.8, "r²SCAN-D4": 68.8, "LC-ωPBE-D3(BJ)": 78.9, "CCSD(T)": 77.9, "ωB97M-V in C-PCM": 75.9}, {"member": "Si(CH₃)₃–OH", "note": "Direct.", "ωB97M-V": 87.2, "PBE0-D3(BJ)": 92.1, "r²SCAN-D4": 84.8, "LC-ωPBE-D3(BJ)": 92.2, "CCSD(T)": 95.3, "ωB97M-V in C-PCM": 99.0}]}, {"quantity": "the path's highest free energy above the separate reactants at 25 °C, in kJ/mol", "methods_and_checks": ["Each cluster is a free molecule, whose name gives the bond that breaks after a dash, or as atoms 1 and 2 of its SMILES, and one step's rate isn't a film's etch rate. The functionals' values are def2-TZVPD single points by PySCF 2.15.1, in SMD water unless another continuum is named, on B3LYP-D4's structures, which a learned potential proposed, and with B3LYP-D4's vibrations. Any CCSD(T) is Psi4 1.11's DLPNO, with MP2's correction to the basis limit and ωB97M-V's solvation. The separate reactants are the cluster alone, and the etchant with its waters, each at 1 mol/L but for water, which is pure. Every method's barrier is along the path whose top is the lowest found by ωB97M-V, though it may start from a minimum beside that path, and every method's highest free energy is on that same path, which needn't be the lowest by the other methods. These calculations missed their check against measurements. ωB97M-V's barriers are 13 kJ/mol (17%) off on average for molecules in water, and order 49 of 53 clearly different pairs rightly, but its differences are about as far off as the measured ones are large. Against films' etch rates it's 27 kJ/mol (30%) off for Si, Ge and their compounds, and 44 (54%) too low for metals' oxides. It orders only 24 of 35 clear pairs of films rightly, and wrongly makes nitride faster than silica in dilute HF, and Ge slower than Si in H₂O₂."], "members": [{"member": "Si(OH)₃–OH", "ωB97M-V": 58.9, "PBE0-D3(BJ)": 58.7, "r²SCAN-D4": 46.6, "LC-ωPBE-D3(BJ)": 65.2, "CCSD(T)": 69.6, "ωB97M-V in C-PCM": 56.3}, {"member": "Si(CH₃)(OH)₂–OH", "ωB97M-V": 73.3, "PBE0-D3(BJ)": 74.6, "r²SCAN-D4": 62.7, "LC-ωPBE-D3(BJ)": 80.7, "ωB97M-V in C-PCM": 71.2}, {"member": "Si(CH₃)₂(OH)–OH", "ωB97M-V": 72.2, "PBE0-D3(BJ)": 76.8, "r²SCAN-D4": 68.8, "LC-ωPBE-D3(BJ)": 78.9, "CCSD(T)": 77.9, "ωB97M-V in C-PCM": 75.9}, {"member": "Si(CH₃)₃–OH", "ωB97M-V": 87.2, "PBE0-D3(BJ)": 92.1, "r²SCAN-D4": 84.8, "LC-ωPBE-D3(BJ)": 92.2, "CCSD(T)": 95.3, "ωB97M-V in C-PCM": 99.0}]}]}